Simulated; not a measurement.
{"material": "I-42d CuAlS₂(101) on I4/mmm Ba₄As₂O(101)", "family": "junctions of semiconductors and insulators", "design": {"substrate": "Ba4As2O", "film": "CuAlS2", "fit": 1}, "method": "One abrupt interface between two stoichiometric slabs in vacuum, at 0 K, with the film strained to the substrate. Indices are on the axes of each space group's standard setting. Each crystal was relaxed beforehand in r²SCAN+rVV10 in VASP. The learned potential PET-MAD ranked its faces and endings, and with D3 chose the arrangement, and but for magnetic metals and some other magnets set the film's thinning and inner displacements and each slab's far face, which DFT holds as they are. r²SCAN+rVV10 in our DFT code (PAW, 480 eV, dipole correction) relaxed up to 6 Å on each side of the interface, and the same atoms of each slab alone, for up to three pairs of endings. The values are those of the pair with the highest work of separation less the cost of its two cuts, which is the potential's less what the bare slabs gain in DFT. Band edges are those of the unstrained bulk crystals in HSE06, plus any spin–orbit shift from r²SCAN in VASP, lined up by the atoms' potentials in each slab's middle, and followed to the interface along any field there.", "check_against_measurements": {"summary": "The valence offsets were compared with published measurements on 103 pairs, whatever face was measured, and the conduction offsets on 40, many of them derived from measured gaps. They were 0.91 and 0.93 eV off (root mean square). Half of the valence offsets were within 0.38 eV, but 19 missed by over 1 eV, and the worst by 3.9 eV. Sorted afterwards, those with a face that is said to be made neutral by a partly filled plane, or with a warning of a field, did no better than predicting no change, and those with a gap of over 6 eV were about 1.2 eV off. The work and the dipole are unchecked. About a fifth of the library was added after this comparison: most of its magnets, ordered alloys and semimetals, every crystal of over 24 atoms, and those with Pr, Nd or a noble gas.", "properties": {"valence offset": {"bar": "missed, with a mean error in a change of 0.92 eV, against a bar of 0.35 and 1.76 for predicting no change", "least_change_taken_as_resolved": "0.95 eV"}, "conduction offset": {"bar": "missed, with a mean error in a change of 0.70 eV, against a bar of 0.35 and 1.42 for predicting no change", "least_change_taken_as_resolved": "0.95 eV"}}}, "known_limit": "Our DFT code often warns that a k-mesh, which is shifted off Γ, lacks the crystal's symmetry. For 107 bulk crystals with that warning, the HSE06 gaps were within 0.1 eV of VASP's. Its effect on the slabs is untested.", "warnings": ["Nothing tests how far the two crystals would react in time, or whether this interface could be grown. Other faces, endings or oxygen contents can give very different values."], "caution": "Some of these results are doubtful; see the notes after them.", "substrate": {"formula": "Ba4As2O", "space_group": "I4/mmm", "lattice_lengths_A": [5.136, 5.136, 17.242], "face": "(101)", "cells_in_the_ending": 1, "outer_planes_before_relaxing": "BaO, Ba at 0.9 Å, As at 1.8 Å, Ba at 2.5 Å", "on_the_relaxed_bare_face": "each element's outermost atom lies at a depth of 0.0 Å for Ba, 0.1 Å for O and 2.0 Å for As", "hse06_gap_eV": 1.13, "r2scan_rvv10_gap_without_spin_orbit_coupling_eV": 0.94, "spin_orbit_coupling_included": true, "bare_ionisation_energy_eV": 2.12, "bare_electron_affinity_eV": 0.99}, "film": {"formula": "CuAlS2", "space_group": "I-42d", "lattice_lengths_A": [5.277, 5.277, 10.446], "face": "(101)", "cells_in_the_ending": 1, "outer_planes_before_relaxing": "S, Al at 0.6 Å, S at 1.1 Å, Al at 1.7 Å", "on_the_relaxed_bare_face": "each element's outermost atom lies at a depth of 0.0 Å for S, 1.1 Å for Al and 3.0 Å for Cu", "note": "The lattice lengths are the unstrained crystal's, and the bare levels the strained film's.", "hse06_gap_eV": 3.14, "r2scan_rvv10_gap_without_spin_orbit_coupling_eV": 2.24, "spin_orbit_coupling_included": true, "bare_ionisation_energy_eV": 6.43, "bare_electron_affinity_eV": 3.29}, "fit": "3 cells of CuAlS₂(101) on 2 of Ba₄As₂O(101), with [13-1] along [1-1-1], in 92.4 Å² and 166 atoms; the film is strained by +5.0% and −5.0% in the plane and +0.2% along its normal", "values": {"valence_offset_eV": -1.88, "conduction_offset_eV": 0.13, "work_of_separation_J_per_m2": 1.36, "shortest_distance_across_A": 1.71, "interface_dipole_eV": 2.43, "alignment": "between types I and II, as the two conduction edges are nearly level"}, "standard_errors": {}, "definitions": {"valence_offset_eV": "The film's valence edge less the substrate's.", "conduction_offset_eV": "The film's conduction edge less the substrate's.", "work_of_separation_J_per_m2": "The energy to part the interface into two relaxed slabs, with the film still strained.", "shortest_distance_across_A": "The shortest distance between an atom of the substrate and one of the film.", "interface_dipole_eV": "How far joining raises the film's levels against the substrate's, from where a common vacuum level puts them."}, "search": ["the learned potential PET-MAD, with D3's dispersion, relaxed 64 placings of 4 pairs of endings, and has a work of separation of 1.40 J/m² for this one", "Ba₄As₂O ends, before relaxing and in one cell of its face, in BaO, Ba at 0.9 Å, As at 1.8 Å, Ba at 2.5 Å", "CuAlS₂ ends, before relaxing and in one cell of its face, in S, Al at 0.6 Å, S at 1.1 Å, Al at 1.7 Å"], "other_endings": ["in the same DFT with Ba₄As₂O ending in Ba, As at 0.9 Å, Ba at 1.6 Å, As at 2.3 Å and CuAlS₂ ending in Cu, S at 0.6 Å, Cu at 1.2 Å, S at 1.8 Å, which ranks 0.17 J/m² behind: valence offset −1.32 eV, conduction offset +0.69 eV, dipole +2.29 eV and work of separation 1.13 J/m², with a bare ionisation energy of 2.65 eV for Ba₄As₂O, a bare ionisation energy of 6.26 eV for CuAlS₂ and Cu–As nearest across (its joined cell's furthest atom, of Cu, moved 2.80 Å; less sure, for a field in a slab, a rearranged joined cell and the start of a reaction or of mixing)", "in the same DFT with Ba₄As₂O ending in Ba, As at 0.9 Å, Ba at 1.6 Å, As at 2.3 Å, which ranks 0.29 J/m² behind: valence offset −1.18 eV, conduction offset +0.82 eV, dipole +2.59 eV and work of separation 1.07 J/m², with a bare ionisation energy of 2.65 eV for Ba₄As₂O and Al–As nearest across (its joined cell's furthest atom, of Al, moved 1.04 Å; less sure, for a field in a slab)"], "bonding": "shortest distance across 1.71 Å (Al–O, the film's atom first); contacts within 1.17 times their covalent radii and 0.7 Å of both atoms' shortest: Al–O 2.2 per nm² at 1.71 Å, S–Ba 9.7 per nm² at 3.09–3.62 Å, Al–Ba 1.1 per nm² at 3.53 Å", "structure": {"cell_A": [[2.568, 8.995, 0.0], [-10.272, 0.0, 0.0], [0.0, 0.0, 56.0]], "symbols": "Ba As Ba As Ba Ba O Ba As Ba As Ba Ba O Ba As Ba As Ba Ba O Ba As Ba As Ba Ba O Ba As Ba As Ba Ba O Ba As Ba As Ba Ba O Ba As Ba As Ba Ba O Ba As Ba As Ba Ba O Ba As Ba As Ba Ba O Ba As Ba As Ba Ba O Cu S Cu S Al S Al S Cu S Cu S Al S Al S Cu S Cu S Al S Al S Cu S Cu S Al S Al S Cu S Cu S Al S Al S Cu S Cu S Al S Al S Cu S Cu S Al S Al S Cu S Cu S Al S Al S Cu S Cu S Al S Al S Cu S Cu S Al S Al S Cu S Cu S Al S Al S Cu S Cu S Al S Al S", "substrate_atoms": 70, "positions_from_the_learned_potential_A": [[-2.58, 1.16, 6.71], [-2.57, 4.04, 7.62], [-5.14, 6.14, 7.5], [-2.58, 8.78, 8.36], [-5.14, 2.88, 9.6], [-2.57, 5.91, 10.26], [-5.14, 5.99, 10.06], [-5.14, 8.68, 11.01], [-2.57, 2.89, 12.03], [-5.14, 5.13, 12.7], [-2.57, 7.38, 13.37], [-5.14, 1.5, 14.3], [-2.57, 4.4, 15.16], [-5.14, 4.4, 15.16], [-5.14, 7.29, 16.03], [-2.57, 1.42, 16.96], [-5.14, 3.67, 17.63], [-2.57, 5.91, 18.29], [-5.14, 0.04, 19.22], [-2.57, 2.93, 20.09], [-5.14, 2.93, 20.09], [-5.14, 5.83, 20.95], [-5.14, 8.95, 21.88], [-5.14, 2.2, 22.55], [-2.57, 4.44, 23.22], [-2.57, 7.57, 24.15], [-2.56, 1.48, 24.94], [-5.13, 1.14, 24.96], [-5.22, 4.61, 25.88], [-5.07, 7.62, 27.14], [-5.08, 1.02, 27.51], [-2.52, 3.23, 27.61], [-2.76, 6.03, 29.02], [-2.47, 1.02, 29.98], [-5.26, 1.71, 30.31], [-7.71, 1.16, 6.71], [-7.71, 4.04, 7.62], [-0.0, 6.14, 7.5], [-7.71, 8.78, 8.36], [-0.01, 2.88, 9.6], [-7.71, 5.91, 10.26], [-0.0, 5.99, 10.06], [-0.01, 8.68, 11.01], [-7.7, 2.89, 12.03], [-0.0, 5.13, 12.7], [-7.7, 7.38, 13.37], [-0.0, 1.5, 14.3], [-7.7, 4.4, 15.16], [-0.0, 4.4, 15.16], [-0.0, 7.29, 16.03], [-7.7, 1.42, 16.96], [0.0, 3.67, 17.63], [-7.7, 5.91, 18.29], [-0.0, 0.04, 19.22], [-7.7, 2.93, 20.09], [0.0, 2.93, 20.09], [0.0, 5.83, 20.95], [-0.0, 8.95, 21.88], [-0.0, 2.2, 22.55], [-7.7, 4.44, 23.22], [-7.7, 7.57, 24.15], [-7.7, 1.45, 24.95], [-0.0, 1.01, 24.98], [0.0, 4.62, 25.92], [-0.11, 7.65, 27.1], [0.02, 0.74, 27.5], [-7.78, 3.2, 27.58], [-7.86, 6.03, 29.29], [-7.56, 0.92, 29.92], [2.27, 8.32, 30.34], [0.67, 7.7, 48.71], [-1.44, 0.67, 49.29], [-3.3, 0.76, 48.06], [-5.81, 8.88, 47.75], [-0.3, 0.6, 47.37], [-2.11, 8.73, 46.6], [1.71, 6.3, 46.09], [1.63, 8.45, 45.5], [-0.53, 8.97, 44.96], [-4.96, 8.15, 44.28], [-7.14, 8.7, 43.78], [-1.33, 7.88, 43.08], [-1.78, 2.45, 42.56], [-7.94, 7.58, 41.93], [0.16, 8.11, 41.38], [-2.5, 1.27, 40.78], [-6.39, 7.8, 40.23], [-0.54, 6.98, 39.56], [-1.01, 1.54, 39.06], [-7.17, 6.71, 38.36], [0.94, 7.27, 37.84], [-1.8, 0.42, 37.2], [-3.97, 0.94, 36.71], [-8.35, 0.1, 36.04], [-0.25, 0.61, 35.53], [-2.23, 8.83, 34.92], [1.71, 6.32, 34.3], [1.4, 8.53, 33.72], [-3.32, 0.17, 33.28], [-5.35, 8.23, 32.52], [-7.52, 8.8, 31.91], [-1.51, 7.84, 31.59], [-7.89, 1.7, 48.71], [-7.43, 3.67, 49.29], [0.98, 3.76, 48.06], [-4.1, 2.89, 47.75], [-6.29, 3.6, 47.37], [-0.4, 2.73, 46.6], [-6.85, 0.3, 46.09], [-6.93, 2.46, 45.5], [-9.09, 2.98, 44.96], [-3.25, 2.16, 44.28], [-5.43, 2.71, 43.78], [0.38, 1.88, 43.08], [-7.77, 5.44, 42.56], [-6.23, 1.59, 41.93], [-8.4, 2.11, 41.38], [-8.49, 4.27, 40.78], [-4.67, 1.8, 40.23], [-9.1, 0.99, 39.56], [-7.0, 4.53, 39.06], [-5.46, 0.71, 38.36], [-7.62, 1.28, 37.84], [-7.79, 3.42, 37.2], [0.33, 3.92, 36.69], [-4.11, 3.08, 36.09], [-6.3, 3.53, 35.42], [-0.26, 2.81, 34.85], [-6.94, 0.46, 34.26], [-6.91, 2.58, 33.36], [-9.11, 3.14, 33.1], [-3.25, 2.28, 32.65], [-5.24, 2.76, 31.67], [0.26, 2.03, 31.42], [-3.61, 4.7, 48.71], [-3.15, 6.66, 49.29], [-5.01, 6.76, 48.06], [0.18, 5.89, 47.75], [-2.01, 6.6, 47.37], [-6.39, 5.73, 46.6], [-2.57, 3.3, 46.09], [-2.65, 5.45, 45.5], [-4.81, 5.97, 44.96], [1.03, 5.15, 44.28], [-1.15, 5.7, 43.78], [-5.61, 4.88, 43.08], [-3.49, 8.44, 42.56], [-1.95, 4.59, 41.93], [-4.12, 5.11, 41.38], [-4.21, 7.26, 40.78], [-0.39, 4.8, 40.23], [-4.82, 3.98, 39.56], [-2.72, 7.53, 39.06], [-1.18, 3.71, 38.36], [-3.34, 4.28, 37.84], [-3.51, 6.41, 37.2], [-5.69, 6.93, 36.64], [0.23, 6.08, 36.06], [-1.89, 6.62, 35.39], [-6.39, 5.75, 34.82], [-2.46, 3.27, 34.54], [-2.91, 5.39, 33.76], [-5.01, 6.09, 33.04], [0.93, 5.27, 32.37], [-1.03, 6.14, 32.9], [-5.29, 4.96, 31.12]], "relaxed_positions_A": [[-2.58, 1.16, 6.71], [-2.57, 4.04, 7.62], [-5.14, 6.14, 7.5], [-2.58, 8.78, 8.36], [-5.14, 2.88, 9.6], [-2.57, 5.91, 10.26], [-5.14, 5.99, 10.06], [-5.14, 8.68, 11.01], [-2.57, 2.89, 12.03], [-5.14, 5.13, 12.7], [-2.57, 7.38, 13.37], [-5.14, 1.5, 14.3], [-2.57, 4.4, 15.16], [-5.14, 4.4, 15.16], [-5.14, 7.29, 16.03], [-2.57, 1.42, 16.96], [-5.14, 3.67, 17.63], [-2.57, 5.91, 18.29], [-5.14, 0.04, 19.22], [-2.57, 2.93, 20.09], [-5.14, 2.93, 20.09], [-5.14, 5.83, 20.95], [-5.14, 8.95, 21.88], [-5.14, 2.2, 22.55], [-2.57, 4.44, 23.22], [-2.57, 7.57, 24.15], [-2.56, 1.45, 24.93], [-5.13, 1.18, 25.0], [-5.23, 4.55, 25.83], [-5.1, 7.59, 27.14], [-5.08, 1.04, 27.51], [-2.51, 3.21, 27.63], [-2.76, 6.04, 28.94], [-2.46, 0.99, 29.96], [-5.28, 1.63, 30.36], [-7.71, 1.16, 6.71], [-7.71, 4.04, 7.62], [-0.0, 6.14, 7.5], [-7.71, 8.78, 8.36], [-0.01, 2.88, 9.6], [-7.71, 5.91, 10.26], [-0.0, 5.99, 10.06], [-0.01, 8.68, 11.01], [-7.7, 2.89, 12.03], [0.0, 5.13, 12.7], [-7.7, 7.38, 13.37], [0.0, 1.5, 14.3], [-7.7, 4.4, 15.16], [0.0, 4.4, 15.16], [0.0, 7.29, 16.03], [-7.7, 1.42, 16.96], [0.0, 3.67, 17.63], [-7.7, 5.91, 18.29], [0.0, 0.04, 19.22], [-7.7, 2.93, 20.09], [0.0, 2.93, 20.09], [0.0, 5.83, 20.95], [0.0, 8.95, 21.88], [0.0, 2.2, 22.55], [-7.7, 4.44, 23.22], [-7.7, 7.57, 24.15], [-7.71, 1.43, 24.93], [-0.0, 1.03, 25.0], [0.01, 4.57, 25.89], [-0.11, 7.61, 27.13], [0.02, 0.76, 27.49], [-7.77, 3.18, 27.61], [-7.83, 6.05, 29.2], [-7.57, 0.88, 29.88], [2.3, 8.3, 30.35], [0.66, 7.7, 48.75], [-1.45, 0.67, 49.33], [-3.31, 0.76, 48.11], [-5.83, 8.88, 47.79], [-0.31, 0.6, 47.41], [-2.12, 8.73, 46.64], [1.7, 6.3, 46.13], [1.62, 8.45, 45.54], [-0.54, 8.97, 45.0], [-4.97, 8.15, 44.32], [-7.16, 8.7, 43.82], [-1.34, 7.88, 43.12], [-1.79, 2.45, 42.6], [-7.95, 7.58, 41.97], [0.15, 8.11, 41.42], [-2.51, 1.27, 40.83], [-6.4, 7.8, 40.28], [-0.55, 6.98, 39.6], [-1.02, 1.54, 39.1], [-7.19, 6.71, 38.4], [0.92, 7.27, 37.88], [-1.81, 0.42, 37.25], [-3.98, 0.94, 36.73], [-8.36, 0.1, 36.09], [-0.26, 0.62, 35.55], [-2.22, 8.82, 34.95], [1.69, 6.34, 34.33], [1.4, 8.53, 33.74], [-3.32, 0.15, 33.28], [-5.34, 8.22, 32.54], [-7.5, 8.79, 31.92], [-1.52, 7.81, 31.6], [-7.9, 1.7, 48.75], [-7.44, 3.67, 49.33], [0.97, 3.76, 48.11], [-4.11, 2.89, 47.79], [-6.3, 3.6, 47.41], [-0.41, 2.73, 46.64], [-6.86, 0.3, 46.13], [-6.94, 2.46, 45.54], [-9.11, 2.98, 45.0], [-3.26, 2.15, 44.32], [-5.44, 2.71, 43.82], [0.37, 1.88, 43.12], [-7.78, 5.44, 42.6], [-6.24, 1.59, 41.97], [-8.41, 2.11, 41.42], [-8.51, 4.26, 40.83], [-4.69, 1.8, 40.28], [-9.11, 0.99, 39.6], [-7.01, 4.53, 39.1], [-5.47, 0.71, 38.4], [-7.64, 1.28, 37.88], [-7.8, 3.42, 37.25], [0.31, 3.92, 36.72], [-4.1, 3.09, 36.13], [-6.29, 3.54, 35.45], [-0.27, 2.81, 34.88], [-6.95, 0.43, 34.29], [-6.9, 2.55, 33.42], [-9.1, 3.1, 33.12], [-3.25, 2.26, 32.67], [-5.25, 2.72, 31.68], [0.27, 2.01, 31.44], [-3.62, 4.7, 48.75], [-3.16, 6.66, 49.33], [-5.02, 6.76, 48.11], [0.17, 5.89, 47.79], [-2.02, 6.6, 47.41], [-6.4, 5.73, 46.64], [-2.58, 3.3, 46.13], [-2.66, 5.45, 45.54], [-4.82, 5.97, 45.0], [1.02, 5.15, 44.32], [-1.16, 5.7, 43.82], [-5.62, 4.88, 43.12], [-3.5, 8.44, 42.6], [-1.96, 4.58, 41.97], [-4.13, 5.11, 41.42], [-4.23, 7.26, 40.83], [-0.41, 4.8, 40.28], [-4.83, 3.98, 39.6], [-2.73, 7.53, 39.1], [-1.19, 3.71, 38.4], [-3.36, 4.27, 37.88], [-3.52, 6.41, 37.25], [-5.7, 6.93, 36.66], [0.22, 6.08, 36.1], [-1.94, 6.6, 35.49], [-6.39, 5.76, 34.85], [-2.47, 3.28, 34.54], [-2.88, 5.42, 33.8], [-5.01, 6.08, 33.04], [0.98, 5.24, 32.41], [-1.02, 6.08, 32.84], [-5.31, 4.93, 31.16]], "largest_force_eV_per_A": 0.046}, "notes_on_the_results": {"warnings": ["The slab of Ba₄As₂O carries a field, by which its levels are put 0.12 eV higher at the interface than in its middle. The values are less sure for that.", "The joined cell has rearranged, moving an atom of O in Ba₄As₂O by 1.7 Å, and another search could end elsewhere.", "The crystals have begun to react or mix, and the values include that. These atoms have lost at least half of their shortest bonds to their own crystal, and are bonded to the other: 1 Ba of Ba₄As₂O (from O to S)."]}, "run_times": ["structure search with the learned potential PET-MAD and D3 (166 atoms): 305 s on 16 vCPUs (AMD EPYC).", "r²SCAN+rVV10 potentials and edges of a bulk crystal in our DFT code, 2 runs (7 to 8 atoms): 6 s each on 16 vCPUs (AMD EPYC).", "HSE06 band edges of a bulk crystal in our DFT code, 2 runs (7 to 8 atoms): 10 to 15 s each on 16 vCPUs (AMD EPYC).", "r²SCAN+rVV10 relaxation of a slab in our DFT code, 7 runs (70 to 166 atoms): 60 to 1,210 s each on 16 vCPUs (Intel Xeon).", "r²SCAN+rVV10 single point of a slab in our DFT code, 7 runs (70 to 166 atoms): 84 to 621 s each on 16 vCPUs (Intel Xeon)."]}